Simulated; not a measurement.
{"formula": "AlTiVO6", "space_group": "P4_2nm", "property": "lattice thermal conductivity", "of": {"temperature_K": 300}, "method": {"name": "harmonic phonons by finite displacements in r²SCAN", "program": "Our DFT code for the forces and phonopy 4.13 for the interpolation, with our own scripts for the force constants and sums", "known_error": "In our tests of r²SCAN, 11 of 136 crystals with a measured structure had an imaginary mode, and in 7 crystals whose lowest mode was at 20i to 73i cm⁻¹, VASP's lay within 9 cm⁻¹ of it."}, "notes": ["The remaining notes are on the crystal's structure and ground state.", "The gap in r²SCAN is typically 20 to 30% too narrow, by our tests."], "structure": {"cell": {"a": 4.503, "c": 8.572}, "sites": [["Al", "2a", 0, 0, 0], ["Ti", "2a", 0, 0, 0.3281], ["V", "2a", 0, 0, 0.6637], ["O", "4c", 0.1987, 0.1987, 0.1665], ["O", "4c", 0.1911, 0.1911, 0.8356], ["O", "4c", 0.1971, 0.1971, 0.5141]], "relaxed_in": "r²SCAN", "starting_structure": "a guess, made by putting other elements into a known structure and scaling its cell"}, "values": {"conductivity_W_per_m_K": null}, "ground_state": {"method": "r²SCAN", "program": "our DFT code", "energy_above_hull_meV_per_atom": 76, "magnetic_order": "none"}, "notes_on_the_results": {"notes": ["No conductivity was calculated, since the Boltzmann equation needs every phonon to be real.", "There are imaginary modes at 6 of the 6 wavevectors that were calculated. The lowest calculated mode is 196i cm⁻¹ at Z. It has 41% of its kinetic energy on V, 34% on Ti and 20% on O, and moves the atoms mostly perpendicular to c. So the crystal would distort at 0 K, unless zero-point motion prevents it. Heat can make such a structure stable, which harmonic phonons can't show."]}, "run_times": {"this_property": ["Our DFT code, r²SCAN single point (18 atoms, 128 k-points): 18 s on 4 vCPUs (AMD EPYC).", "Our DFT code, r²SCAN single point, 73 runs: from 9 s (18 atoms, 128 k-points) to 31 s (36 atoms, 64 k-points) on 16 vCPUs (AMD EPYC), summing to 26 min.", "Our DFT code, r²SCAN DFPT permittivity and Born charges with their ground state (18 atoms, 128 k-points, further k-points of its own for the field's response): 15 s on 16 vCPUs (AMD EPYC).", "phonopy, phonon spectrum and thermal properties from given force constants (18 atoms): 4 s on 4 vCPUs (AMD EPYC).", "phonopy, phonon density of states from given force constants (18 atoms): 2 s on 4 vCPUs (AMD EPYC).", "Together these used 7.1 vCPU-hours."]}}